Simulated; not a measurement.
{"material": "amorphous As₄₄Se₅₆", "family": "chalcogenide glasses", "design": {"Ge": 0, "As": 44, "Sb": 0, "Si": 0, "Ga": 0, "chalcogens": {"Se": 100}}, "nominal_atomic_percent": {"As": 44, "Se": 56.0}, "method": "One small cell of this glass, which a learned potential quenched from the melt. r²SCAN-D3 in the DFT code relaxed the atoms without spin, in a cell whose volume the potential had set, and HSE06 was run on the result. A gap lies between a cell's highest filled and lowest empty levels at Γ. The gap without tail states leaves about four orbitals per hundred atoms out of each band. The formation energy is from the elements' crystals, with no correction. The quench is many orders of magnitude faster than any real melt's, and the glass has no hydrogen or pores, so a deposited film may be denser or lighter. This composition may crystallise or unmix when it is really melted. In tests r²SCAN-D3 lowered the potential's resting cells by 20 to 75 meV/atom, so the potential's structures are approximate.", "check_against_measurements": "None of these values has been checked against measurements.", "atoms_in_the_cell": {"As": 36, "Se": 46}, "shows_crystalline_order": false, "formation_energy_ev_per_atom": -0.025, "r2scan_gap_ev": 1.143, "r2scan_gap_without_tail_states_ev": 1.651, "hse06_gap_ev": 1.574, "hse06_gap_without_tail_states_ev": 2.142, "relaxation": {"converged": true, "steps": 22, "energy_change_ev": -2.225, "largest_force_left_ev_per_angstrom": 0.052}, "structure_from_the_learned_potential": {"cubic_cell_side_angstrom": 13.523, "positions_angstrom": {"As": [[2.882, 4.701, 4.364], [3.779, 10.278, 8.305], [0.183, 6.7, 9.232], [8.598, 11.366, 6.117], [6.563, 4.379, 4.515], [6.748, 12.4, 3.128], [4.901, 1.91, 2.827], [3.035, 5.941, 11.043], [1.207, 11.606, 5.936], [10.317, 1.131, 1.673], [10.063, 1.016, 7.434], [2.738, 7.73, 6.309], [1.709, 4.451, 2.123], [4.145, 5.364, 13.225], [10.676, 6.659, 11.11], [8.621, 12.955, 12.835], [9.401, 6.759, 0.87], [9.954, 2.164, 5.216], [9.515, 12.073, 9.634], [2.729, 3.595, 10.306], [4.574, 0.325, 7.913], [12.059, 0.263, 11.512], [12.174, 4.197, 0.481], [11.37, 3.536, 9.898], [5.208, 2.967, 10.855], [8.237, 7.25, 4.295], [2.239, 10.808, 0.741], [0.542, 9.116, 3.895], [1.639, 2.841, 7.256], [1.665, 11.288, 11.128], [5.256, 0.951, 0.492], [6.568, 8.288, 7.222], [3.126, 0.563, 12.585], [6.211, 10.564, 6.098], [7.296, 5.84, 11.861], [12.99, 0.913, 4.497]], "Se": [[5.939, 12.147, 0.858], [12.519, 4.859, 8.209], [3.423, 4.255, 7.964], [0.798, 11.512, 3.549], [1.227, 5.891, 5.615], [13.04, 5.372, 2.445], [0.348, 10.226, 12.864], [7.237, 2.442, 3.186], [2.07, 2.67, 12.754], [6.285, 10.094, 3.761], [8.598, 5.181, 5.532], [8.468, 10.963, 11.491], [2.345, 0.907, 8.641], [6.802, 2.376, 12.914], [10.315, 7.257, 3.044], [6.67, 6.107, 2.825], [9.415, 3.071, 8.505], [9.803, 4.328, 0.773], [6.197, 1.731, 9.058], [12.809, 1.63, 9.649], [11.828, 11.726, 10.266], [10.485, 12.427, 0.732], [5.337, 8.686, 9.256], [1.865, 13.212, 0.898], [4.993, 6.769, 6.164], [11.861, 8.193, 9.69], [12.989, 13.144, 6.53], [6.03, 5.043, 9.966], [12.553, 1.911, 1.303], [2.679, 6.47, 1.223], [10.608, 0.106, 3.966], [4.744, 13.362, 4.041], [2.903, 8.7, 4.132], [9.786, 1.086, 11.438], [4.741, 12.115, 9.563], [2.405, 2.392, 5.01], [1.745, 9.57, 9.465], [5.629, 7.237, 12.914], [3.683, 10.671, 12.314], [11.22, 7.781, 13.186], [7.892, 0.01, 6.973], [9.313, 10.186, 8.086], [0.675, 6.014, 11.522], [13.513, 9.524, 6.216], [12.174, 3.017, 5.373], [8.48, 7.585, 10.67]]}}, "structure_relaxed_by_dft": {"cubic_cell_side_angstrom": 13.523, "positions_angstrom": {"As": [[2.664, 4.695, 4.345], [3.785, 10.565, 8.07], [0.115, 6.76, 9.497], [8.754, 11.132, 6.185], [6.184, 4.2, 4.45], [6.643, 12.08, 3.261], [4.704, 1.457, 2.83], [3.144, 5.961, 11.079], [1.035, 11.597, 5.485], [10.529, 1.031, 1.518], [10.098, 0.937, 7.188], [2.688, 7.912, 6.2], [1.674, 4.57, 2.037], [4.26, 5.488, 13.279], [10.856, 6.714, 11.637], [8.938, 12.768, 12.909], [9.372, 6.726, 1.32], [9.917, 2.07, 4.99], [9.725, 11.946, 9.557], [2.925, 3.579, 10.436], [4.111, 0.526, 7.479], [12.198, 0.318, 11.434], [12.122, 4.357, 0.605], [10.922, 3.745, 9.893], [5.363, 2.86, 10.252], [7.946, 6.975, 4.519], [2.601, 10.629, 0.569], [0.374, 9.076, 3.774], [1.148, 2.889, 7.526], [1.751, 11.406, 11.147], [5.494, 0.596, 0.544], [6.414, 8.204, 7.337], [3.447, 0.493, 12.597], [6.327, 10.447, 6.19], [7.377, 5.636, 11.958], [13.251, 1.26, 4.349]], "Se": [[6.118, 11.749, 0.936], [12.108, 5.221, 8.371], [2.635, 4.602, 8.19], [0.281, 11.439, 3.161], [1.13, 6.14, 5.474], [13.072, 5.456, 2.563], [0.671, 9.964, 12.766], [6.933, 2.116, 3.47], [2.774, 2.62, 13.206], [6.304, 9.778, 3.878], [8.113, 4.853, 5.727], [8.947, 10.796, 11.501], [2.139, 1.011, 8.734], [7.088, 1.987, 13.335], [10.119, 7.383, 3.483], [6.691, 5.923, 2.754], [9.24, 2.863, 8.342], [9.825, 4.308, 1.248], [5.561, 2.387, 7.864], [12.807, 2.295, 10.106], [12.139, 12.03, 9.817], [10.944, 12.321, 0.692], [5.13, 8.924, 9.224], [2.122, 13.026, 0.794], [4.857, 6.831, 6.093], [12.006, 8.353, 10.363], [13.214, 13.424, 6.339], [6.314, 5.051, 9.851], [12.681, 2.001, 0.998], [2.828, 6.598, 1.353], [10.786, 0.138, 3.788], [4.491, 12.909, 3.976], [2.795, 9.11, 4.124], [9.889, 0.983, 11.493], [4.773, 12.454, 9.205], [2.054, 2.448, 5.16], [1.612, 10.196, 9.062], [5.854, 7.278, 12.882], [3.908, 10.713, 12.055], [11.207, 7.826, 0.236], [7.97, 13.268, 6.977], [9.693, 10.01, 8.132], [0.764, 5.848, 11.614], [13.191, 9.641, 6.025], [12.07, 3.134, 5.26], [8.656, 7.356, 10.876]]}}, "run_times": ["a learned potential's quench at 0.5 K/ps in LAMMPS, 4 melts to a run, 4 runs (400 atoms): 6,730 to 6,791 s each on 4 vCPUs (AMD EPYC).", "a learned potential's quench of 6 small cells in LAMMPS (82 atoms): 247 s on 4 vCPUs (AMD EPYC).", "r²SCAN-D3 relaxation, 6 runs (81 to 82 atoms): 128 to 366 s each on 16 vCPUs (AMD EPYC, Intel Xeon).", "r²SCAN-D3 single point, 6 runs (81 to 82 atoms): 9 to 23 s each on 16 vCPUs (AMD EPYC, Intel Xeon).", "HSE06 single point, 6 runs (81 to 82 atoms): 33 to 43 s each on 16 vCPUs (AMD EPYC)."]}